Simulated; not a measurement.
{"material": "F-43m ScNiSb(110) on Pa-3 SrN₂O₆(110)", "family": "junctions of semiconductors and insulators", "design": {"substrate": "SrN2O6", "film": "ScNiSb", "fit": 1}, "method": "One abrupt interface between two stoichiometric slabs in vacuum, at 0 K, with the film strained to the substrate. Indices are on the axes of each space group's standard setting. Each crystal was relaxed beforehand in r²SCAN+rVV10 in VASP. The learned potential PET-MAD ranked its faces and endings, and with D3 chose the arrangement, and but for magnetic metals and some other magnets set the film's thinning and inner displacements and each slab's far face, which DFT holds as they are. r²SCAN+rVV10 in our DFT code (PAW, 480 eV, dipole correction) relaxed up to 6 Å on each side of the interface, and the same atoms of each slab alone, for up to three pairs of endings. The values are those of the pair with the highest work of separation less the cost of its two cuts, which is the potential's less what the bare slabs gain in DFT. Band edges are those of the unstrained bulk crystals in HSE06, plus any spin–orbit shift from r²SCAN in VASP, lined up by the atoms' potentials in each slab's middle, and followed to the interface along any field there.", "check_against_measurements": {"summary": "The valence offsets were compared with published measurements on 103 pairs, whatever face was measured, and the conduction offsets on 40, many of them derived from measured gaps. They were 0.91 and 0.93 eV off (root mean square). Half of the valence offsets were within 0.38 eV, but 19 missed by over 1 eV, and the worst by 3.9 eV. Sorted afterwards, those with a face that is said to be made neutral by a partly filled plane, or with a warning of a field, did no better than predicting no change, and those with a gap of over 6 eV were about 1.2 eV off. The work and the dipole are unchecked. About a fifth of the library was added after this comparison: most of its magnets, ordered alloys and semimetals, every crystal of over 24 atoms, and those with Pr, Nd or a noble gas.", "properties": {"valence offset": {"bar": "missed, with a mean error in a change of 0.92 eV, against a bar of 0.35 and 1.76 for predicting no change", "least_change_taken_as_resolved": "0.95 eV"}, "conduction offset": {"bar": "missed, with a mean error in a change of 0.70 eV, against a bar of 0.35 and 1.42 for predicting no change", "least_change_taken_as_resolved": "0.95 eV"}}}, "known_limit": "Our DFT code often warns that a k-mesh, which is shifted off Γ, lacks the crystal's symmetry. For 107 bulk crystals with that warning, the HSE06 gaps were within 0.1 eV of VASP's. Its effect on the slabs is untested.", "warnings": ["Only those faces of SrN₂O₆ that have small cells were tried, so it may have one of lower energy.", "Nothing tests how far the two crystals would react in time, or whether this interface could be grown. Other faces, endings or oxygen contents can give very different values."], "caution": "Some of these results are doubtful; see the notes after them.", "substrate": {"formula": "SrN2O6", "space_group": "Pa-3", "lattice_lengths_A": [7.684, 7.684, 7.684], "face": "(110)", "cells_in_the_ending": 1, "outer_planes_before_relaxing": "O₃, NO at 0.4 Å, Sr₂N₂O₂ at 1.4 Å, O₂ at 1.6 Å", "on_the_relaxed_bare_face": "each element's outermost atom lies at a depth of 0.0 Å for O, 0.5 Å for N and 1.9 Å for Sr", "hse06_gap_eV": 5.78, "r2scan_rvv10_gap_without_spin_orbit_coupling_eV": 4.31, "spin_orbit_coupling_included": true, "bare_ionisation_energy_eV": 9.13, "bare_electron_affinity_eV": 3.35}, "film": {"formula": "ScNiSb", "space_group": "F-43m", "lattice_lengths_A": [6.066, 6.066, 6.066], "face": "(110)", "cells_in_the_ending": 1, "outer_planes_before_relaxing": "ScNiSb, ScNiSb at 2.1 Å", "on_the_relaxed_bare_face": "each element's outermost atom lies at a depth of 0.0 Å for Sb, 0.2 Å for Sc and 0.3 Å for Ni", "note": "The lattice lengths are the unstrained crystal's, and the bare levels the strained film's.", "hse06_gap_eV": 0.36, "r2scan_rvv10_gap_without_spin_orbit_coupling_eV": 0.35, "spin_orbit_coupling_included": true, "bare_ionisation_energy_eV": 4.1, "bare_electron_affinity_eV": 3.74}, "fit": "3 cells of ScNiSb(110) on 1 of SrN₂O₆(110), with [1-1-2] along [001], in 83.5 Å² and 225 atoms; the film is strained by +3.4% and +3.4% in the plane and −2.0% along its normal", "values": {"valence_offset_eV": 5.15, "conduction_offset_eV": -0.27, "work_of_separation_J_per_m2": 1.22, "shortest_distance_across_A": 1.79, "interface_dipole_eV": 0.12, "alignment": "straddling (type I), with the lower conduction edge in ScNiSb and the higher valence edge in ScNiSb"}, "standard_errors": {}, "definitions": {"valence_offset_eV": "The film's valence edge less the substrate's.", "conduction_offset_eV": "The film's conduction edge less the substrate's.", "work_of_separation_J_per_m2": "The energy to part the interface into two relaxed slabs, with the film still strained.", "shortest_distance_across_A": "The shortest distance between an atom of the substrate and one of the film.", "interface_dipole_eV": "How far joining raises the film's levels against the substrate's, from where a common vacuum level puts them."}, "search": ["the learned potential PET-MAD, with D3's dispersion, relaxed 32 placings, and has a work of separation of 1.51 J/m² for this one", "SrN₂O₆ ends, before relaxing and in one cell of its face, in O₃, NO at 0.4 Å, Sr₂N₂O₂ at 1.4 Å, O₂ at 1.6 Å", "ScNiSb ends, before relaxing and in one cell of its face, in ScNiSb, ScNiSb at 2.1 Å"], "other_endings": [], "bonding": "shortest distance across 1.79 Å (Ni–N, the film's atom first); contacts within 1.17 times their covalent radii and 0.7 Å of both atoms' shortest: Ni–N 1.2 per nm² at 1.79 Å, Sc–O 7.2 per nm² at 1.93–2.64 Å, Ni–O 1.2 per nm² at 1.99 Å, Sb–O 1.2 per nm² at 2.19 Å, Sb–Sr 1.2 per nm² at 3.36 Å", "structure": {"cell_A": [[7.684, 0.0, 0.0], [0.0, 10.867, 0.0], [0.0, 0.0, 56.0]], "symbols": "O O O O N O O Sr Sr N N O O N O O O O O O O O N O O Sr Sr N N O O N O O O O O O O O N O O Sr Sr N N O O N O O O O O O O O N O O Sr Sr N N O O N O O O O O O O O N O O Sr Sr N N O O N O O O O O O O O N O O Sr Sr N N O O N O O O O O O O O N O O Sr Sr N N O O N O O O O Sc Ni Sb Sc Ni Sb Sc Ni Sb Sc Ni Sb Sc Ni Sb Sc Ni Sb Sc Ni Sb Sc Ni Sb Sc Ni Sb Sc Ni Sb Sc Ni Sb Sc Ni Sb Sc Ni Sb Sc Ni Sb Sc Ni Sb Sc Ni Sb Sc Ni Sb Sc Ni Sb Sc Ni Sb Sc Ni Sb Sc Ni Sb Sc Ni Sb Sc Ni Sb Sc Ni Sb Sc Ni Sb Sc Ni Sb Sc Ni Sb Sc Ni Sb Sc Ni Sb Sc Ni Sb Sc Ni Sb Sc Ni Sb Sc Ni Sb", "substrate_atoms": 126, "positions_from_the_learned_potential_A": [[0.9, 1.48, 6.79], [1.01, 3.65, 6.77], [5.48, 4.46, 7.65], [2.03, 6.68, 7.62], [0.66, 2.59, 7.28], [7.68, 2.62, 8.38], [3.64, 7.66, 8.69], [0.04, 5.32, 8.69], [0.0, 0.12, 8.8], [2.54, 7.09, 8.67], [5.05, 3.92, 8.67], [4.09, 3.13, 8.66], [7.23, 8.35, 8.38], [6.41, 8.26, 9.32], [5.63, 4.15, 9.79], [1.93, 6.91, 9.78], [2.09, 9.84, 9.85], [2.19, 1.14, 9.93], [6.14, 7.16, 9.84], [5.85, 9.31, 9.76], [5.92, 1.32, 10.28], [1.72, 4.02, 10.32], [2.64, 0.02, 10.27], [3.62, 10.81, 11.02], [0.17, 5.12, 11.37], [3.85, 2.79, 11.3], [3.81, 8.13, 11.29], [6.42, 1.02, 11.39], [1.19, 4.41, 11.4], [7.46, 0.32, 11.43], [4.02, 5.53, 11.63], [5.04, 5.48, 12.36], [5.9, 1.42, 12.44], [1.7, 4.07, 12.49], [1.76, 7.09, 12.72], [1.64, 9.26, 12.69], [5.48, 4.38, 12.75], [5.61, 6.54, 12.69], [5.52, 9.51, 12.98], [2.1, 1.3, 13.03], [1.2, 8.15, 13.07], [0.17, 8.1, 13.79], [3.67, 2.42, 14.04], [0.0, 0.0, 14.09], [0.0, 5.43, 14.09], [2.65, 1.69, 14.09], [5.04, 9.18, 14.09], [4.01, 8.45, 14.14], [7.52, 2.76, 14.39], [6.49, 2.72, 15.12], [5.59, 9.56, 15.16], [2.17, 1.35, 15.21], [2.1, 4.37, 15.4], [2.17, 6.55, 15.44], [6.01, 1.6, 15.46], [5.94, 3.78, 15.5], [6.01, 6.8, 15.69], [1.74, 9.45, 15.74], [2.65, 5.43, 15.78], [3.67, 5.39, 16.51], [0.17, 10.57, 16.76], [3.84, 8.15, 16.81], [3.84, 2.72, 16.81], [6.49, 6.46, 16.81], [1.2, 9.84, 16.81], [7.52, 5.73, 16.86], [4.01, 0.05, 17.11], [5.04, 0.0, 17.83], [5.94, 6.85, 17.87], [1.68, 9.5, 17.92], [1.74, 1.65, 18.11], [1.68, 3.83, 18.16], [5.52, 9.75, 18.17], [5.59, 1.07, 18.22], [5.52, 4.08, 18.41], [2.1, 6.74, 18.46], [1.2, 2.72, 18.5], [0.17, 2.67, 19.23], [3.67, 7.85, 19.48], [0.0, 5.43, 19.53], [0.0, 0.0, 19.53], [2.65, 7.12, 19.53], [5.04, 3.74, 19.53], [4.01, 3.02, 19.57], [7.52, 8.2, 19.82], [6.49, 8.15, 20.55], [5.59, 4.13, 20.59], [2.18, 6.8, 20.65], [2.0, 9.7, 21.25], [2.18, 0.98, 20.96], [6.03, 7.04, 20.93], [5.94, 9.21, 20.94], [5.97, 1.3, 21.18], [1.76, 4.01, 21.14], [2.57, 10.79, 21.49], [3.55, 10.8, 22.29], [0.15, 4.94, 22.25], [3.83, 2.65, 22.13], [3.93, 8.12, 22.09], [6.52, 1.07, 22.27], [1.16, 4.19, 22.2], [7.56, 0.35, 22.31], [3.68, 5.59, 22.74], [4.62, 5.4, 23.52], [6.06, 1.55, 23.34], [1.54, 3.61, 23.26], [1.49, 6.3, 25.04], [1.04, 8.41, 24.94], [4.9, 4.23, 23.89], [5.33, 6.36, 23.91], [5.41, 9.27, 24.08], [2.45, 10.84, 25.2], [1.47, 7.43, 25.55], [1.91, 7.55, 26.75], [3.79, 1.69, 25.15], [7.68, 0.04, 24.86], [7.25, 4.63, 24.78], [3.34, 0.69, 25.68], [5.1, 9.15, 25.28], [4.03, 8.61, 25.64], [0.75, 2.42, 25.49], [0.03, 2.51, 26.56], [5.91, 9.61, 26.15], [3.82, 0.3, 26.85], [6.43, 2.11, 26.28], [6.98, 5.81, 26.96], [5.84, 1.43, 49.02], [0.73, 2.32, 48.94], [3.2, 3.29, 49.23], [1.95, 1.46, 47.05], [4.51, 2.36, 47.01], [7.04, 3.29, 47.02], [5.79, 1.46, 44.93], [0.66, 2.37, 44.92], [3.2, 3.29, 44.93], [1.94, 1.46, 42.84], [4.5, 2.37, 42.84], [4.48, 10.53, 42.84], [0.66, 5.09, 40.74], [0.66, 2.37, 40.74], [3.2, 3.29, 40.74], [1.94, 1.46, 38.64], [4.5, 2.37, 38.64], [4.48, 10.53, 38.64], [5.78, 1.46, 36.54], [0.66, 2.37, 36.54], [3.2, 3.29, 36.54], [1.94, 1.46, 34.44], [4.5, 2.37, 34.44], [4.48, 10.53, 34.44], [5.78, 1.44, 32.33], [0.65, 2.36, 32.37], [3.2, 3.27, 32.37], [1.98, 1.48, 30.28], [4.5, 2.33, 30.24], [4.48, 10.47, 30.19], [5.49, 1.43, 27.98], [0.66, 2.44, 28.26], [3.14, 3.37, 28.13], [3.27, 8.67, 49.02], [5.86, 9.57, 48.94], [0.64, 10.54, 49.23], [7.07, 8.7, 47.05], [1.95, 9.61, 47.01], [4.48, 10.54, 47.02], [3.22, 8.7, 44.93], [5.79, 9.62, 44.92], [0.64, 10.53, 44.93], [7.06, 8.71, 42.84], [1.94, 9.61, 42.84], [1.92, 6.91, 42.84], [5.78, 1.46, 40.74], [5.78, 9.61, 40.74], [0.64, 10.53, 40.74], [7.06, 8.71, 38.64], [1.94, 9.61, 38.64], [1.92, 6.91, 38.64], [3.22, 8.71, 36.54], [5.78, 9.61, 36.54], [0.64, 10.53, 36.54], [7.06, 8.71, 34.44], [1.94, 9.61, 34.44], [1.92, 6.91, 34.44], [3.23, 8.71, 32.34], [5.79, 9.62, 32.35], [0.66, 10.53, 32.35], [7.11, 8.7, 30.27], [1.99, 9.62, 30.23], [1.97, 6.98, 30.22], [3.1, 9.12, 27.71], [5.85, 9.44, 28.2], [0.57, 10.64, 28.27], [0.71, 5.05, 49.02], [3.29, 5.95, 48.94], [5.76, 6.91, 49.23], [4.51, 5.08, 47.05], [7.07, 5.99, 47.01], [1.91, 6.92, 47.02], [0.66, 5.08, 44.93], [3.22, 5.99, 44.92], [5.76, 6.91, 44.93], [4.5, 5.09, 42.84], [7.06, 5.99, 42.84], [7.04, 3.29, 42.84], [3.22, 8.71, 40.74], [3.22, 5.99, 40.74], [5.76, 6.91, 40.74], [4.5, 5.09, 38.64], [7.06, 5.99, 38.64], [7.04, 3.29, 38.64], [0.66, 5.09, 36.54], [3.22, 5.99, 36.54], [5.76, 6.91, 36.54], [4.5, 5.09, 34.44], [7.06, 5.99, 34.44], [7.04, 3.29, 34.44], [0.68, 5.09, 32.34], [3.22, 5.99, 32.37], [5.76, 6.91, 32.36], [4.49, 5.02, 30.3], [7.06, 6.0, 30.31], [7.0, 3.27, 30.26], [0.6, 5.15, 28.24], [3.36, 5.93, 28.37], [5.67, 6.89, 28.26]], "relaxed_positions_A": [[0.9, 1.48, 6.79], [1.01, 3.65, 6.77], [5.48, 4.46, 7.65], [2.03, 6.68, 7.62], [0.66, 2.59, 7.28], [7.68, 2.62, 8.38], [3.64, 7.66, 8.69], [0.04, 5.32, 8.69], [0.0, 0.12, 8.8], [2.54, 7.09, 8.67], [5.05, 3.92, 8.67], [4.09, 3.13, 8.66], [7.23, 8.35, 8.38], [6.41, 8.26, 9.32], [5.63, 4.15, 9.79], [1.93, 6.91, 9.78], [2.09, 9.84, 9.85], [2.19, 1.14, 9.93], [6.14, 7.16, 9.84], [5.85, 9.31, 9.76], [5.92, 1.32, 10.28], [1.72, 4.02, 10.32], [2.64, 0.02, 10.27], [3.62, 10.81, 11.02], [0.17, 5.12, 11.37], [3.85, 2.79, 11.3], [3.81, 8.13, 11.29], [6.42, 1.02, 11.39], [1.19, 4.41, 11.4], [7.46, 0.32, 11.43], [4.02, 5.53, 11.63], [5.04, 5.48, 12.36], [5.9, 1.42, 12.44], [1.7, 4.07, 12.49], [1.76, 7.09, 12.72], [1.64, 9.26, 12.69], [5.48, 4.38, 12.75], [5.61, 6.54, 12.69], [5.52, 9.51, 12.98], [2.1, 1.3, 13.03], [1.2, 8.15, 13.07], [0.17, 8.1, 13.79], [3.67, 2.42, 14.04], [0.0, 0.0, 14.09], [0.0, 5.43, 14.09], [2.65, 1.69, 14.09], [5.04, 9.18, 14.09], [4.01, 8.45, 14.14], [7.52, 2.76, 14.39], [6.49, 2.72, 15.12], [5.59, 9.56, 15.16], [2.17, 1.35, 15.21], [2.1, 4.37, 15.4], [2.17, 6.55, 15.44], [6.01, 1.6, 15.46], [5.94, 3.78, 15.5], [6.01, 6.8, 15.69], [1.74, 9.45, 15.74], [2.65, 5.43, 15.78], [3.67, 5.39, 16.51], [0.17, 10.57, 16.76], [3.84, 8.15, 16.81], [3.84, 2.72, 16.81], [6.49, 6.46, 16.81], [1.2, 9.84, 16.81], [7.52, 5.73, 16.86], [4.01, 0.05, 17.11], [5.04, 0.0, 17.83], [5.94, 6.85, 17.87], [1.68, 9.5, 17.92], [1.74, 1.65, 18.11], [1.68, 3.83, 18.16], [5.52, 9.75, 18.17], [5.59, 1.07, 18.22], [5.52, 4.08, 18.41], [2.1, 6.74, 18.46], [1.2, 2.72, 18.5], [0.17, 2.67, 19.23], [3.67, 7.85, 19.48], [0.0, 5.43, 19.53], [0.0, 0.0, 19.53], [2.65, 7.12, 19.53], [5.04, 3.74, 19.53], [4.01, 3.02, 19.57], [7.52, 8.2, 19.82], [6.49, 8.15, 20.55], [5.59, 4.13, 20.59], [2.17, 6.79, 20.63], [2.04, 9.67, 21.09], [2.22, 0.97, 20.86], [6.03, 7.04, 20.92], [5.93, 9.21, 20.93], [5.98, 1.3, 21.07], [1.79, 4.01, 21.04], [2.63, 10.76, 21.35], [3.63, 10.76, 22.11], [0.19, 4.97, 22.16], [3.84, 2.58, 22.23], [3.94, 8.11, 22.26], [6.53, 1.03, 22.16], [1.2, 4.21, 22.12], [7.57, 0.3, 22.18], [3.8, 5.5, 22.6], [4.77, 5.36, 23.38], [6.05, 1.45, 23.24], [1.6, 3.65, 23.17], [1.68, 6.27, 24.82], [1.14, 8.38, 24.95], [5.13, 4.2, 23.73], [5.4, 6.36, 23.79], [5.51, 9.28, 23.97], [2.49, 10.95, 24.8], [1.61, 7.35, 25.45], [2.05, 7.37, 26.67], [3.82, 1.8, 24.84], [7.71, -0.04, 24.8], [7.39, 4.64, 24.81], [3.34, 0.8, 25.38], [5.08, 9.25, 25.17], [4.01, 8.67, 25.47], [0.69, 2.37, 25.28], [-0.04, 2.4, 26.36], [5.81, 9.76, 26.07], [3.7, 0.47, 26.57], [6.4, 1.89, 26.05], [7.07, 5.9, 26.82], [5.77, 1.53, 48.88], [0.67, 2.42, 48.8], [3.13, 3.39, 49.09], [1.88, 1.56, 46.91], [4.44, 2.46, 46.87], [6.97, 3.39, 46.88], [5.72, 1.56, 44.79], [0.59, 2.47, 44.78], [3.14, 3.39, 44.79], [1.87, 1.56, 42.71], [4.44, 2.47, 42.71], [4.41, 10.63, 42.7], [0.59, 5.18, 40.6], [0.59, 2.47, 40.6], [3.13, 3.39, 40.6], [1.87, 1.56, 38.5], [4.44, 2.47, 38.5], [4.41, 10.63, 38.5], [5.72, 1.56, 36.4], [0.59, 2.47, 36.4], [3.13, 3.39, 36.4], [1.87, 1.56, 34.3], [4.44, 2.47, 34.3], [4.41, 10.63, 34.3], [5.71, 1.54, 32.19], [0.58, 2.47, 32.21], [3.13, 3.38, 32.21], [1.89, 1.6, 30.09], [4.42, 2.43, 30.1], [4.43, 10.57, 30.05], [5.31, 1.55, 27.79], [0.52, 2.47, 28.06], [3.07, 3.49, 27.97], [3.21, 8.77, 48.88], [5.79, 9.67, 48.8], [0.57, 10.63, 49.09], [7.01, 8.8, 46.91], [1.88, 9.71, 46.87], [4.41, 10.64, 46.88], [3.16, 8.8, 44.79], [5.72, 9.72, 44.78], [0.57, 10.63, 44.79], [7.0, 8.81, 42.71], [1.87, 9.71, 42.71], [1.85, 7.01, 42.7], [5.72, 1.56, 40.6], [5.72, 9.71, 40.6], [0.57, 10.63, 40.6], [7.0, 8.81, 38.5], [1.87, 9.71, 38.5], [1.85, 7.01, 38.5], [3.15, 8.81, 36.4], [5.72, 9.71, 36.4], [0.57, 10.63, 36.4], [7.0, 8.81, 34.3], [1.87, 9.71, 34.3], [1.85, 7.01, 34.3], [3.17, 8.81, 32.21], [5.71, 9.72, 32.2], [0.6, 10.64, 32.2], [7.03, 8.79, 30.13], [1.92, 9.73, 30.08], [1.92, 7.09, 30.11], [3.1, 9.02, 27.67], [5.77, 9.58, 28.05], [0.54, 10.64, 28.12], [0.64, 5.15, 48.88], [3.23, 6.04, 48.8], [5.7, 7.01, 49.09], [4.44, 5.18, 46.91], [7.01, 6.09, 46.87], [1.85, 7.01, 46.88], [0.6, 5.18, 44.79], [3.16, 6.09, 44.78], [5.7, 7.01, 44.79], [4.44, 5.18, 42.71], [7.0, 6.09, 42.71], [6.98, 3.39, 42.7], [3.15, 8.81, 40.6], [3.15, 6.09, 40.6], [5.69, 7.01, 40.6], [4.44, 5.18, 38.5], [7.0, 6.09, 38.5], [6.98, 3.39, 38.5], [0.59, 5.18, 36.4], [3.15, 6.09, 36.4], [5.69, 7.01, 36.4], [4.44, 5.18, 34.3], [7.0, 6.09, 34.3], [6.98, 3.39, 34.3], [0.6, 5.18, 32.2], [3.14, 6.1, 32.22], [5.69, 7.01, 32.22], [4.42, 5.14, 30.11], [6.97, 6.11, 30.16], [6.93, 3.34, 30.1], [0.58, 5.24, 28.18], [3.25, 6.15, 28.14], [5.66, 6.98, 28.1]], "largest_force_eV_per_A": 0.15}, "notes_on_the_results": {"warnings": ["In the slab of ScNiSb, the elements' potentials have shifted from the bulk's by amounts that differ by 0.35 eV, and their mean places its edges.", "The joined cell has rearranged, moving an atom of O in SrN₂O₆ by 2.9 Å, and another search could end elsewhere.", "The crystals have begun to react or mix, and the values include that. These atoms have lost at least half of their shortest bonds to their own crystal, and are bonded to the other: 1 O of SrN₂O₆ (from N to Sc)."]}, "run_times": ["structure search with the learned potential PET-MAD and D3 (225 atoms): 1,131 s on 16 vCPUs (AMD EPYC).", "r²SCAN+rVV10 potentials and edges of a bulk crystal in our DFT code, 2 runs (3 to 36 atoms): 5 to 6 s each on 16 vCPUs (AMD EPYC).", "HSE06 band edges of a bulk crystal in our DFT code (36 atoms): 16 s on 60 vCPUs (AMD EPYC).", "HSE06 band edges of a bulk crystal in our DFT code (3 atoms): 17 s on 16 vCPUs (AMD EPYC).", "r²SCAN+rVV10 relaxation of a slab in our DFT code, 3 runs (99 to 225 atoms): 149 to 2,208 s each on 16 vCPUs (AMD EPYC).", "r²SCAN+rVV10 single point of a slab in our DFT code, 3 runs (99 to 225 atoms): 65 to 413 s each on 16 vCPUs (AMD EPYC)."]}